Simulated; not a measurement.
{"formula": "Na2BiAtO6", "space_group": "P2_1/c", "property": "Bader charges", "method": {"name": "r²SCAN, with Bader's analysis of the density", "program": "our DFT code", "known_error": "In our tests on over 100 crystals, our DFT code's and VASP's mean charges of an element differed by 0.01 e in the median, and by about 0.3 e at most, in perchlorates, where our DFT code's match a calculation with all the electrons."}, "notes": ["A Bader charge is not an oxidation state: in a salt it's usually smaller, and in an alloy it also counts how the atoms share the space.", "Our own script averages the atoms' charges, and gives any maximum of the density on a bond between two like atoms of a non-metal or metalloid to those atoms.", "The values leave out spin–orbit coupling.", "The remaining notes are on the crystal's structure and ground state.", "Nearly all the compounds of At from which the hull is built are copies of like elements' compounds, so a missing competing phase is likelier than usual.", "Spin–orbit coupling, left out unless a result names it, is strong in At. In our r²SCAN tests it raised four astatides' formation energies by 0.2 eV per At atom, lowered KAtF₄'s by as much, and narrowed the astatides' gaps by up to 0.9 eV.", "With spin–orbit coupling a gap in r²SCAN is usually too narrow, so it needn't be nearer the real one than the gap without."], "structure": {"cell": {"a": 5.671, "b": 5.806, "c": 9.901, "beta": 125.01}, "sites": [["Na", "4e", 0.2608, 0.0467, 0.7496], ["Bi", "2a", 0, 0, 0], ["At", "2d", 0.5, 0, 0.5], ["O", "4e", 0.14, 0.0407, 0.2483], ["O", "4e", 0.2498, 0.6998, 0.0565], ["O", "4e", 0.3597, 0.1988, 0.0571]], "relaxed_in": "r²SCAN", "starting_structure": "a guess, made by putting other elements into another crystal's structure, with its cell estimated from like compounds, by learned potentials and a fit to DFT's volumes"}, "values": {"mean_charges_e": {"Na": 0.88, "Bi": 2.6, "At": 2.85, "O": -1.2}, "mean_basin_volumes_Å3": {"Na": 8.2, "Bi": 12.9, "At": 14.1, "O": 15.0}}, "ground_state": {"method": "r²SCAN", "program": "our DFT code", "energy_above_hull_meV_per_atom": 29, "magnetic_order": "none"}, "notes_on_the_results": {"notes": ["The remaining notes are on the crystal's structure and ground state.", "At its size, the gap in r²SCAN is typically 20 to 40% too narrow, by our tests, and can be under half the real one."]}, "run_times": {"this_property": ["Our DFT code, r²SCAN single point with Bader charges (20 atoms, 150 k-points): 26 s on 16 vCPUs (Intel Xeon)."]}}